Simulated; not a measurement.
{"material": "Fd-3m MgAl₂O₄(100) on P4/nmm SmSF(001)", "family": "junctions of semiconductors and insulators", "design": {"substrate": "SmSF", "film": "MgAl2O4", "fit": 1}, "method": "One abrupt interface between two stoichiometric slabs in vacuum, at 0 K, with the film strained to the substrate. Indices are on the axes of each space group's standard setting. Each crystal was relaxed beforehand in r²SCAN+rVV10 in VASP. The learned potential PET-MAD ranked its faces and endings, and with D3 chose the arrangement, and but for magnetic metals and some other magnets set the film's thinning and inner displacements and each slab's far face, which DFT holds as they are. r²SCAN+rVV10 in our DFT code (PAW, 480 eV, dipole correction) relaxed up to 6 Å on each side of the interface, and the same atoms of each slab alone, for up to three pairs of endings. The values are those of the pair with the highest work of separation less the cost of its two cuts, which is the potential's. That pair's bare film is then compared, by its shape, with a table, made once beforehand, of the substrates that this library's calculations relaxed for the same cut of its face. Here the most like of them lies clearly above the lowest in a cell that tiles this one, of those with no more paired anions. So the film is also started from that lowest slab, strained to fit, and relaxed and run in the same way as the search's. It ends 0.76 J/m² lower, so the work of separation, the film's bare levels and the dipole are that film's. The field that carries the film's band edges to the interface in the joined cell is still fitted with the search's own film. Band edges are those of the unstrained bulk crystals in HSE06, plus any spin–orbit shift, lined up by the atoms' potentials in each slab's middle, and followed to the interface along any field there. The spin–orbit shifts of SmSF are from r²SCAN in VASP.", "check_against_measurements": {"summary": "The valence offsets were compared with published measurements on 103 pairs, whatever face was measured, and the conduction offsets on 40, many of them derived from measured gaps. They were 0.91 and 0.93 eV off (root mean square). Half of the valence offsets were within 0.38 eV, but 19 missed by over 1 eV, and the worst by 3.9 eV. Sorted afterwards, those with a face that is said to be made neutral by a partly filled plane, or with a warning of a field, did no better than predicting no change, and those with a gap of over 6 eV were about 1.2 eV off. The work and the dipole are unchecked. About a fifth of the library was added after this comparison: most of its magnets, ordered alloys and semimetals, every crystal of over 24 atoms, and those with Pr, Nd or a noble gas.", "properties": {"valence offset": {"bar": "missed, with a mean error in a change of 0.92 eV, against a bar of 0.35 and 1.76 for predicting no change", "least_change_taken_as_resolved": "0.95 eV"}, "conduction offset": {"bar": "missed, with a mean error in a change of 0.70 eV, against a bar of 0.35 and 1.42 for predicting no change", "least_change_taken_as_resolved": "0.95 eV"}}}, "known_limit": "Where our DFT code holds a lanthanide's 4f shell in the core, it uses pslibrary's PAW files with an added f projector. That projector was set by agreement with VASP, so a repeat in VASP isn't wholly independent. Our DFT code often warns that a k-mesh, which is shifted off Γ, lacks the crystal's symmetry. For 107 bulk crystals with that warning, the HSE06 gaps were within 0.1 eV of VASP's. Its effect on the slabs is untested.", "warnings": ["The 4f electrons of Sm are held in the core, as for a trivalent atom, by pslibrary's PAW files with an added f projector that was set by agreement with VASP.", "Nothing tests how far the two crystals would react in time, or whether this interface could be grown. Other faces, endings or oxygen contents can give very different values."], "caution": "Some of these results are doubtful; see the notes after them.", "substrate": {"formula": "SmSF", "space_group": "P4/nmm", "lattice_lengths_A": [3.866, 3.866, 6.854], "face": "(001)", "cells_in_the_ending": 1, "outer_planes_before_relaxing": "S, Sm at 0.9 Å, F₂ at 2.4 Å", "on_the_relaxed_bare_face": "each element's outermost atom lies at a depth of 0.0 Å for S, 0.9 Å for Sm and 2.5 Å for F", "hse06_gap_eV": 2.04, "r2scan_rvv10_gap_without_spin_orbit_coupling_eV": 1.6, "spin_orbit_coupling_included": true, "bare_ionisation_energy_eV": 7.13, "bare_electron_affinity_eV": 5.09}, "film": {"formula": "MgAl2O4", "space_group": "Fd-3m", "lattice_lengths_A": [8.062, 8.062, 8.062], "face": "(100)", "cells_in_the_ending": 1, "outer_planes_before_relaxing": "AlO₂, Mg at 1.1 Å, Al₂O₄ at 2.1 Å (the cut goes through a plane of Al₂O₄, and leaves it partly filled, with AlO₂)", "on_the_relaxed_bare_face": "each element's outermost atom lies at a depth of 0.0 Å for O, 1.0 Å for Al and 1.2 Å for Mg", "note": "The lattice lengths are the unstrained crystal's, and the bare levels the strained film's.", "hse06_gap_eV": 7.27, "r2scan_rvv10_gap_without_spin_orbit_coupling_eV": 6.22, "spin_orbit_coupling_included": false, "bare_ionisation_energy_eV": 9.21, "bare_electron_affinity_eV": 1.94}, "fit": "1 cell of MgAl₂O₄(100) on 2 of SmSF(001), with [01-1] along [110], in 29.9 Å² and 99 atoms; the film is strained by −4.1% and −4.1% in the plane and +4.4% along its normal", "values": {"valence_offset_eV": null, "conduction_offset_eV": null, "work_of_separation_J_per_m2": null, "shortest_distance_across_A": null, "interface_dipole_eV": null, "alignment": null}, "standard_errors": {}, "definitions": {"valence_offset_eV": "The film's valence edge less the substrate's.", "conduction_offset_eV": "The film's conduction edge less the substrate's.", "work_of_separation_J_per_m2": "The energy to part the interface into two relaxed slabs, with the film still strained.", "shortest_distance_across_A": "The shortest distance between an atom of the substrate and one of the film.", "interface_dipole_eV": "How far joining raises the film's levels against the substrate's, from where a common vacuum level puts them."}, "search": ["SmSF ends, before relaxing and in one cell of its face, in S, Sm at 0.9 Å, F₂ at 2.4 Å", "MgAl₂O₄ ends, before relaxing and in one cell of its face, in AlO₂, Mg at 1.1 Å, Al₂O₄ at 2.1 Å (the cut goes through a plane of Al₂O₄, and leaves it partly filled, with AlO₂)", "the potential has no spin, and was given Y in place of Sm"], "other_endings": [], "bonding": null, "structure": {"cell_A": [[3.866, 3.866, 0.0], [-3.866, 3.866, 0.0], [0.0, 0.0, 53.76]], "symbols": "S Sm F F Sm S S Sm F F Sm S S Sm F F Sm S S Sm F F Sm S S Sm F F Sm S S Sm F F Sm S O Al O Mg O O Al Al O O Mg O O Al Al O O Mg O O Al Al O O Mg O O Al Al O O Mg O O Al Al O O Mg O O Al Al O O Mg O O Al Al O O Mg O O Al Al O O Mg O Al O", "substrate_atoms": 36, "positions_from_the_learned_potential_A": [[-1.93, 3.87, 7.35], [0.01, 1.93, 8.28], [-3.86, 3.87, 9.79], [-1.93, 5.8, 9.79], [-1.94, 3.87, 11.31], [-0.0, 1.93, 12.11], [-1.93, 3.87, 14.13], [-0.0, 1.93, 14.99], [0.0, 0.0, 16.55], [1.93, 1.93, 16.55], [-1.93, 3.87, 18.11], [-0.0, 1.93, 18.97], [-1.93, 3.87, 20.99], [-0.0, 1.92, 21.79], [3.85, 3.85, 23.32], [1.94, 1.95, 23.32], [-1.91, 3.88, 24.74], [-0.05, 1.96, 25.66], [1.94, 3.87, 7.35], [0.01, 5.8, 8.28], [0.01, 3.87, 9.79], [-1.93, 1.93, 9.79], [1.93, 3.87, 11.31], [-0.0, 5.8, 12.11], [1.93, 3.87, 14.13], [-0.0, 5.8, 14.99], [-0.0, 3.87, 16.55], [1.93, 5.8, 16.55], [1.93, 3.87, 18.11], [-0.0, 5.8, 18.97], [1.93, 3.87, 20.99], [0.0, 5.81, 21.78], [0.02, 3.87, 23.34], [1.92, 5.78, 23.3], [1.89, 3.86, 24.92], [0.05, 5.82, 25.71], [2.06, 2.56, 46.41], [1.69, 4.01, 45.74], [1.08, 5.6, 45.79], [-0.87, 5.4, 45.14], [-0.17, 2.18, 44.1], [2.09, 4.2, 43.99], [-2.01, 2.29, 44.07], [0.03, 0.43, 43.68], [0.04, 6.28, 43.62], [-2.02, 4.17, 43.95], [0.93, 3.15, 42.85], [0.17, 0.34, 41.86], [-1.95, 2.4, 41.95], [-1.84, 4.22, 41.73], [0.07, 6.16, 41.76], [-0.0, 4.29, 41.6], [2.07, 2.22, 41.6], [-0.95, 1.36, 40.7], [-0.01, 6.08, 39.82], [-1.79, 4.3, 39.82], [2.0, 2.29, 39.66], [0.06, 4.22, 39.66], [0.14, 2.36, 39.49], [1.92, 4.15, 39.49], [-2.83, 3.26, 38.6], [0.14, 4.15, 37.71], [1.93, 2.37, 37.71], [2.0, 4.22, 37.55], [0.07, 2.29, 37.55], [-0.01, 0.43, 37.39], [-1.79, 2.22, 37.39], [-0.9, 5.19, 36.5], [-0.01, 2.22, 35.61], [2.07, 4.3, 35.61], [-1.87, 2.29, 35.45], [0.06, 0.36, 35.45], [0.14, 6.23, 35.29], [-1.94, 4.15, 35.29], [1.03, 3.26, 34.4], [0.14, 0.28, 33.51], [-1.94, 2.37, 33.51], [-1.87, 4.22, 33.34], [0.07, 6.16, 33.34], [-0.01, 4.3, 33.18], [2.07, 2.22, 33.18], [-0.94, 1.28, 32.3], [-0.0, 6.09, 31.4], [-1.79, 4.29, 31.4], [2.0, 2.29, 31.24], [0.07, 4.24, 31.25], [0.13, 2.37, 31.15], [1.9, 4.12, 31.06], [-2.79, 3.22, 30.16], [0.08, 4.1, 29.22], [1.86, 2.3, 29.31], [1.93, 4.17, 28.99], [-0.03, 2.26, 29.34], [0.01, 0.44, 28.96], [-1.77, 2.1, 29.03], [-1.0, 5.14, 27.95], [2.2, 3.77, 27.15], [0.1, 0.19, 27.18], [-2.07, 4.01, 26.87]], "relaxed_positions_A": [[-1.93, 3.87, 7.35], [0.01, 1.93, 8.28], [-3.86, 3.87, 9.79], [-1.93, 5.8, 9.79], [-1.94, 3.87, 11.31], [0.0, 1.93, 12.11], [-1.93, 3.87, 14.13], [0.0, 1.93, 14.99], [0.0, 0.0, 16.55], [1.93, 1.93, 16.55], [-1.93, 3.87, 18.11], [0.0, 1.93, 18.97], [-1.93, 3.87, 20.99], [-0.0, 1.93, 21.85], [3.85, 3.86, 23.4], [1.94, 1.96, 23.39], [-1.92, 3.89, 24.86], [-0.05, 1.95, 25.81], [1.94, 3.87, 7.35], [0.01, 5.8, 8.28], [0.01, 3.87, 9.79], [-1.93, 1.93, 9.79], [1.93, 3.87, 11.31], [0.0, 5.8, 12.11], [1.93, 3.87, 14.13], [0.0, 5.8, 14.99], [0.0, 3.87, 16.55], [1.93, 5.8, 16.55], [1.93, 3.87, 18.11], [0.0, 5.8, 18.97], [1.93, 3.87, 20.99], [0.0, 5.8, 21.84], [0.02, 3.87, 23.41], [1.92, 5.78, 23.38], [1.9, 3.86, 25.03], [0.05, 5.82, 25.87], [2.07, 2.56, 46.63], [1.7, 4.01, 45.96], [1.09, 5.59, 46.01], [-0.87, 5.39, 45.36], [-0.17, 2.17, 44.32], [2.09, 4.19, 44.21], [-2.0, 2.28, 44.28], [0.04, 0.43, 43.9], [0.05, 6.27, 43.84], [-2.01, 4.17, 44.16], [0.93, 3.15, 43.06], [0.18, 0.33, 42.08], [-1.95, 2.4, 42.17], [-1.84, 4.21, 41.95], [0.07, 6.16, 41.98], [0.0, 4.29, 41.82], [2.07, 2.21, 41.81], [-0.94, 1.35, 40.92], [-0.0, 6.08, 40.04], [-1.79, 4.29, 40.04], [2.0, 2.28, 39.87], [0.07, 4.22, 39.87], [0.15, 2.36, 39.71], [1.93, 4.15, 39.71], [-2.83, 3.25, 38.82], [0.14, 4.14, 37.93], [1.93, 2.36, 37.93], [2.0, 4.22, 37.77], [0.07, 2.29, 37.77], [0.0, 0.43, 37.61], [-1.79, 2.21, 37.61], [-0.9, 5.18, 36.72], [-0.0, 2.21, 35.83], [2.08, 4.29, 35.83], [-1.86, 2.28, 35.67], [0.07, 0.35, 35.67], [0.15, 6.22, 35.51], [-1.94, 4.15, 35.5], [1.04, 3.25, 34.61], [0.14, 0.28, 33.73], [-1.93, 2.36, 33.73], [-1.86, 4.22, 33.56], [0.07, 6.15, 33.56], [0.0, 4.29, 33.4], [2.08, 2.21, 33.4], [-0.94, 1.27, 32.51], [0.0, 6.08, 31.6], [-1.79, 4.29, 31.61], [2.01, 2.28, 31.45], [0.08, 4.23, 31.47], [0.13, 2.36, 31.36], [1.91, 4.11, 31.27], [-2.79, 3.21, 30.36], [0.08, 4.09, 29.42], [1.87, 2.29, 29.51], [1.93, 4.16, 29.19], [-0.03, 2.25, 29.55], [0.01, 0.43, 29.15], [-1.77, 2.09, 29.23], [-1.0, 5.13, 28.14], [2.21, 3.77, 27.35], [0.09, 0.2, 27.37], [-2.08, 4.01, 27.06]], "largest_force_eV_per_A": 0.08}, "notes_on_the_results": {"warnings": ["MgAl₂O₄'s bare levels, and so the dipole, are those of its partly filled plane, and may be far from a real surface's. So may the line-up, where the crystals hardly bond.", "Alone, the slab of MgAl₂O₄ has rearranged, moving an atom of O by 2.7 Å. Its bare levels are that slab's, and the work is measured against it.", "The joined cell is the search's own, and wasn't started again from the lower bare film, so it may not be the lowest. A lower one would have a higher work, and could have another line-up and dipole.", "The comparison with measurements had each search's own bare slabs and joined cell, so it doesn't test a work that is found this way."], "why_null": "Values of valence_offset_eV, conduction_offset_eV, work_of_separation_J_per_m2, shortest_distance_across_A, interface_dipole_eV, alignment and bonding that aren't known to be sound are left out."}, "run_times": ["structure search with the learned potential PET-MAD and D3 (99 atoms): 254 s on 16 vCPUs (AMD EPYC).", "r²SCAN+rVV10 potentials and edges of a bulk crystal in our DFT code, 2 runs (6 to 14 atoms): 4 s each on 16 vCPUs (AMD EPYC).", "HSE06 band edges of a bulk crystal in our DFT code (6 atoms): 72 s on 16 vCPUs (Intel Xeon).", "HSE06 band edges of a bulk crystal in our DFT code (14 atoms): 11 s on 16 vCPUs (Intel Xeon).", "r²SCAN+rVV10 relaxation of a slab in our DFT code, 3 runs (36 to 99 atoms): 48 to 570 s each on 16 vCPUs (AMD EPYC).", "r²SCAN+rVV10 single point of a slab in our DFT code, 3 runs (36 to 99 atoms): 14 to 53 s each on 16 vCPUs (AMD EPYC).", "r²SCAN+rVV10 relaxation of the film that starts from the table's slab in our DFT code (63 atoms): 103 s on 16 vCPUs (Intel Xeon).", "r²SCAN+rVV10 single point of the film that starts from the table's slab in our DFT code (63 atoms): 24 s on 16 vCPUs (Intel Xeon).", "HSE06 band edges of SmSF, at listed points and over the zone, in our DFT code (6 atoms): 11 s on 16 vCPUs (AMD EPYC).", "HSE06 band edges of MgAl₂O₄, at listed points and over the zone, in our DFT code (14 atoms): 17 s on 16 vCPUs (AMD EPYC)."]}